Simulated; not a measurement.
{"reaction": "Sn(CH3O)(CH3)3 + CH3OH → Sn(CH3O)2(CH3)2 + CH4", "what": "Protolysis in the gas: the CH3O of CH3OH takes the place of CH3 on Sn, and that leaves with its H.", "about": "One reaction of two uncharged molecules in the gas. The first is a precursor for atomic layer or chemical vapour deposition, a fragment of one or the product of its earlier exchanges, and the other a co-reactant, etchant, by-product or radical that it may meet. Such reactions run where doses overlap, and are only analogues of those on a surface. The reaction was listed by rule, so the same pair may react faster in another way, and its molecules may never have been made. Each is taken as a monomer, though some, such as BH3 and many of Al's, dimerise. Formulas show which atoms are joined, and no multiple bonds.", "method": {"program": "PySCF 2.15.1, in Gaussian basis sets with density fitting. Elements beyond Kr have scalar-relativistic core potentials, and lighter ones no relativity.", "search": "The learned potential OrbMol-v2 searched each molecule's shapes, conformers and spins. It sought the path from random guesses with the bonds half made, and by drawing the free molecules together, and followed each saddle down on both sides. Isomers of one complex are taken to interconvert freely.", "structures": "The lowest few forms of each molecule and the lowest path's saddles were relaxed in ωB97X-D3(BJ), in def2-TZVP with def2-SVP on C and H. So were that path's intermediates, and the reactants' complex and the deepest one where the potential binds them by over 34 kJ/mol, in one whole spin. That functional also gave the harmonic vibrations (by finite differences), the dipoles, the Mayer bond orders and the Hirshfeld charges, whose free atoms are spherical, spin-restricted Hartree–Fock ones.", "energies": "Single points on those structures in def2-TZVPD, with no counterpoise correction. ωB97M-V is the main method, and each molecule has the spin that is lowest in it. Open shells are unrestricted, and so is a singlet saddle, pair's complex or molecule with a partly filled d shell, where ωB97X-D3(BJ) finds that lower. Those states were tested for stability only in that functional, from which the others start. The d⁰ molecules of Cr, Ru and Os were tested too, unless a doubt says otherwise, but are taken as open shells only where all four functionals prefer that by 8 kJ/mol or more, since exact exchange favours it. Other singlet molecules are restricted and untested. r²SCAN has no exact exchange, and usually puts barriers too low. Spin–orbit coupling is left out, but for the levels of free O, OH and halogen atoms, which are from separate first-order PBE0 runs in our DFT code.", "CCSD(T)": "On restricted Hartree–Fock orbitals with a frozen core, in def2-TZVPP, plus MP2's change on going to def2-QZVPP. It isn't extrapolated to a complete basis. Transition metals' outer s and p shells, and the d shells of Ga to Br and In to I, are correlated in these valence bases with no counterpoise correction, which overbinds their saddles and complexes (by up to 26 kJ/mol, or 39%, in a few tests in MP2).", "thermal_terms": "Ideal gases at 1 bar, of rigid rotors with unscaled harmonic vibrations, each in one conformer. The entropy of modes under about 100 cm⁻¹ is damped by Grimme's formula. All the methods share these terms.", "rates": "Transition-state theory from the free reactants over each saddle, with Eckart's tunnelling. That is in series with their meeting, as hard spheres 5 Å across, and with the products' parting, by detailed balance with such a meeting (or for a single product, with its falling apart at kT/h). They're forward rates, in the limit of high pressure, with any complex in a steady state. An error of 10 kJ/mol changes one eightfold at 300 °C. The shared entropies' error can be tenfold too, and isn't in the spread."}, "known_errors": ["Against measurements on small molecules, ωB97M-V missed three of our five marks. Its reaction enthalpies are off by 7 kJ/mol on average (8%) in 27 cases with no transition metal, which passed, and by 20 (24%) in 14 with one, which missed. Its 16 rates of abstraction are off threefold on average, which passed. Its 12 other rates are off twentyfold, and their changes between like cases by 106%, which missed. The worst are its only two of transition metals: Ti(NMe2)4 with NH3 is ten million times too slow, for no known reason, and Fe(CO)4 with H2, which changes spin, 20,000 times too fast. Its 20 activation energies are off by 7 kJ/mol (42%), which missed. In that order CCSD(T), which lacks that Ti case, is off by 6%, 16%, elevenfold, eightfold and 21%. Four more cases have no calculated rate. Nearly all the rates are of silanes and germanes, and none is of Mo, W, Ru, Rh or Ir, nor of an exchange between centres, a silylation, an addition to an oxo or a transfer of O.", "In 47 random cases with a rate, most of them small, a separate search from other random starts gave one over ten times higher in 1 (2%), by 300,000 times, and over ten times lower in 2.", "DFT refines only the potential's lowest saddle for a stage, unless that fails. "], "molecules": {"Sn(CH3O)(CH3)3": {"spin": "singlet", "reacting_bonds": ["Sn–C 2.13 Å, order 1.03"], "charges_e": ["Sn +0.59"], "dipole_D": 2.08, "symmetry_number": 1}, "CH3OH": {"spin": "singlet", "reacting_bonds": ["H–O 0.96 Å, order 0.98"], "dipole_D": 1.78, "symmetry_number": 1}, "Sn(CH3O)2(CH3)2": {"spin": "singlet", "reacting_bonds": ["Sn–O 1.97 Å, order 0.85"], "charges_e": ["Sn +0.66"], "dipole_D": 1.58, "symmetry_number": 2}, "CH4": {"spin": "singlet", "reacting_bonds": ["H–C 1.10 Å, order 1.00"], "dipole_D": 0.0, "symmetry_number": 12}}, "reaction_enthalpy_at_298_K_kJ_mol": {"ωB97M-V": -55.3, "PW6B95-D3(BJ)": -57.5, "PBE0-D3(BJ)": -50.8, "r²SCAN-D4": -62.1, "CCSD(T)": -56.7, "range": "11.3 kJ/mol, 20% of their mean size", "signs": "agree"}, "of_which_zero_point_kJ_mol": -2.3, "reaction_entropy_at_298_K_J_mol_K": -25.7, "ωB97M-V_reaction_free_energy_at_1_bar_kJ_mol": {"100 °C": -45.3, "200 °C": -42.0, "300 °C": -38.5, "400 °C": -34.9}, "paths": [{"whole_spin": "singlet", "tries": 176, "path": "The lowest found. A lower one may exist.", "stages": [{"saddle_between": "the reactants' complex and the products' complex, by descents on the potential, whose saddle is like this one", "imaginary_mode_cm-1": "1120i", "enthalpy_over_the_free_reactants_at_298_K_kJ_mol": {"ωB97M-V": 108.2, "PW6B95-D3(BJ)": 110.2, "PBE0-D3(BJ)": 103.5, "r²SCAN-D4": 88.9, "CCSD(T)": 107.9, "range": "21.3 kJ/mol, 21% of their mean size", "signs": "agree"}, "of_which_zero_point_kJ_mol": -5.1, "entropy_at_298_K_J_mol_K": -177.1, "parting": ["Sn–C 2.50 Å, order 0.56", "H–O 1.14 Å, order 0.53"], "forming": ["Sn–O 2.17 Å, order 0.45", "H–C 1.50 Å, order 0.42"], "charge_on_the_first_reactants_atoms_e": -0.01, "structure_Å": "Sn 0.00 0.00 0.00; C 1.60 -0.32 1.34; H 1.23 -0.46 2.36; H 2.18 -1.21 1.04; H 2.27 0.56 1.32; C -1.85 -1.03 -0.05; H -1.70 -2.01 -0.50; H -2.56 -0.46 -0.66; H -2.26 -1.13 0.96; C -1.09 1.75 1.41; H -2.18 1.74 1.22; H -0.82 2.75 1.79; H -0.90 1.07 2.26; C 1.96 -0.35 -2.19; H 2.75 -0.63 -1.46; H 2.05 0.73 -2.38; H 2.18 -0.88 -3.13; O 0.67 -0.71 -1.74; C -0.51 2.29 -2.02; H -0.18 1.61 -2.82; H -0.33 3.33 -2.32; H -1.60 2.15 -1.87; O 0.21 1.99 -0.83; H -0.38 2.10 0.14"}], "lowest_complexes_found": [{"what": "the reactants' complex", "enthalpy_over_the_free_reactants_at_298_K_kJ_mol": {"ωB97M-V": -33.6, "PW6B95-D3(BJ)": -31.2, "PBE0-D3(BJ)": -33.7, "r²SCAN-D4": -34.7, "range": "3.5 kJ/mol, 11% of their mean size", "signs": "agree"}, "entropy_at_298_K_J_mol_K": -146.2, "parting": ["Sn–C 2.12 Å, order 1.07", "H–O 0.98 Å, order 0.92"], "forming": ["Sn–O 3.30 Å, order 0.07", "H–C 3.34 Å, order 0.00"], "charge_on_the_first_reactants_atoms_e": 0.05}]}], "rates": {"°C": [100, 200, 300, 400], "log10_rate_constant_cm3_per_molecule_and_s": {"ωB97M-V": [-30.4, -27.1, -24.9, -23.3], "PW6B95-D3(BJ)": [-30.7, -27.3, -25.1, -23.5], "PBE0-D3(BJ)": [-29.7, -26.6, -24.5, -23.0], "r²SCAN-D4": [-27.7, -25.0, -23.2, -21.8], "CCSD(T)": [-30.3, -27.1, -24.9, -23.3], "range": [3.0, 2.3, 1.9, 1.7]}, "ωB97M-V_log10_chance_per_collision": [-21.0, -17.8, -15.6, -14.1], "ωB97M-V_limited_at_300_°C_by": "a saddle", "ωB97M-V_tunnelling_factor_at_the_highest_saddle": [2.5, 1.7, 1.4, 1.3]}, "run_times": ["search over shapes, conformers and spins, with the learned potential OrbMol-v2, 4 runs (5 to 19 atoms): 9 to 61 s each on 4 vCPUs (AMD EPYC, Intel Xeon).", "ωB97X-D3(BJ) relaxations and vibrations, and single points in four functionals, in PySCF, 2 runs (18 to 19 atoms): 539 to 967 s each on 8 vCPUs (AMD EPYC).", "ωB97X-D3(BJ) relaxations and vibrations, and single points in four functionals, in PySCF, 2 runs (5 to 6 atoms): 15 to 31 s each on 4 vCPUs (AMD EPYC).", "search for a reaction's path, with the learned potential OrbMol-v2, 2 runs (24 atoms): 1,157 to 1,292 s each on 16 vCPUs (AMD EPYC).", "ωB97X-D3(BJ) saddle search and vibrations, and single points in four functionals, in PySCF (24 atoms): 2,642 s on 8 vCPUs (AMD EPYC).", "ωB97X-D3(BJ) relaxation of a complex, its vibrations, and single points in four functionals, in PySCF (24 atoms): 2,769 s on 8 vCPUs (AMD EPYC).", "CCSD(T) in a triple-zeta basis, and MP2 in that and a quadruple-zeta one, in PySCF, 2 runs (19 to 24 atoms): 2,969 to 11,400 s each on 32 vCPUs (AMD EPYC, Intel Xeon).", "CCSD(T) in a triple-zeta basis, and MP2 in that and a quadruple-zeta one, in PySCF (18 atoms): 2,738 s on 16 vCPUs (AMD EPYC).", "CCSD(T) in a triple-zeta basis, and MP2 in that and a quadruple-zeta one, in PySCF, 2 runs (5 to 6 atoms): 7 to 21 s each on 4 vCPUs (AMD EPYC)."]}